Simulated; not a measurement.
{"formula": "Y3Pd3In2Sn", "space_group": "Amm2", "property": "plasma frequency and Fermi velocity", "method": {"name": "r²SCAN", "program": "The DFT code and BoltzTraP2 26.3.1", "known_error": "In our tests on 28 metals, its plasma frequencies missed the measured ones by 13% in the median and were mostly too high, most of all in the magnets Fe and FeSn, at 1.7 and 2.6 times the measured."}, "notes": ["BoltzTraP2 interpolated the bands from 472 irreducible k-points. The sums over the Fermi surface are at 300 K, without spin–orbit coupling. The plasma frequency is Drude's, unscreened. All electrons are taken to have one mean free path λ, which isn't calculated. Correlations that make electrons heavier are left out."], "values": {"plasma_frequency_eV": 3.57, "rms_fermi_velocity_1e5_m_per_s": 4.54, "resistivity_times_mean_free_path_1e-16_ohm_m2": 19.4, "lowest_plasma_frequency_eV": 2.54, "highest_plasma_frequency_eV": 4.86, "resistivity_times_mean_free_path_along_best_axis_1e-16_ohm_m2": 11.0, "resistivity_times_mean_free_path_along_worst_axis_1e-16_ohm_m2": 35.2}, "structure": {"cell": {"a": 3.799, "b": 13.302, "c": 7.726}, "sites": [["Y", "2a", 0, 0, 0], ["Y", "4d", 0, 0.2043, 0.3931], ["Pd", "2a", 0, 0, 0.5892], ["Pd", "4e", 0.5, 0.1661, 0.0968], ["In", "4e", 0.5, 0.1302, 0.7276], ["Sn", "2b", 0.5, 0, 0.3343]], "relaxed_in": "r²SCAN", "starting_structure": "a guess, made by putting other elements into another crystal's structure, and relaxing or resizing it with learned potentials"}, "ground_state": {"method": "r²SCAN", "program": "dft", "energy_above_hull_meV_per_atom": 0, "magnetic_order": "none"}, "notes_on_the_results": {"notes": ["The plasma frequency is 4.86 eV along a, 2.85 along b and 2.54 along c, with a root mean square of 3.57. On their own k-mesh, these sums have 0.51 states per eV and atom at the Fermi level.", "The resistivity times λ is 11.0 × 10⁻¹⁶ Ω m² along a, 28.5 along b and 35.2 along c, with a harmonic mean of 19.4."]}, "run_times": {"this_property": ["r²SCAN single point with band energies (9 atoms, 210 k-points, bands at 81 k-points): 29 s on 4 vCPUs (AMD EPYC).", "r²SCAN single point with band energies, 4 runs (9 atoms, 210 k-points): from 18 s (bands at 195 k-points) to 29 s (bands at 472 k-points) on 16 vCPUs (AMD EPYC), summing to 1.7 min.", "BoltzTraP2, band interpolation and Boltzmann transport, 3 runs (9 atoms, 6 bands): from 5 s (81 irreducible k-points) to 6 s (472 irreducible k-points) on 4 vCPUs (Intel Xeon), summing to 17 s.", "Together these used 30 vCPU-minutes."]}}